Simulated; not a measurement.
{"series": "Ordered monolayers: R = butyl; bare Pt(111); 4.28 molecules per nm²", "what_changes": "the head", "about": "These values are gathered from the members' own records, and the series may have further members that aren't given here. A pair of members is compared in the methods that have both. The methods disagree on it if two put it in opposite orders, each by more than any stated margin, and it's otherwise too close to tell if one is within that margin. Signs are counted likewise. A percentage is null where the mean size is within the margin. Agreement between methods doesn't show that they're right.", "quantities": [{"quantity": "the energy of the equation, per molecule, in eV", "methods_and_checks": ["Plane-wave PAW DFT in VASP 6.6.1, at 0 K with no vibrations. rev-vdW-DF2 relaxed the structures, and r²SCAN+rVV10, optB88-vdW and BEEF-vdW are single points on those. These calculations missed our marks against measured monolayers, as their changes of work function are off by 69 to 87%, mostly too negative, and their energies are unchecked. A second, harder search of 55 random layers found a packing over 0.1 eV lower for 3 of them, by up to 0.3 eV (16%). It moved their changes of work function, which depend strongly on the packing, by about 0.14 eV (12%) on average, and by up to 1.6 eV."], "members": [{"member": "R–COOH → RCOO* + ½ H₂", "rev-vdW-DF2": -0.64, "r²SCAN+rVV10": -0.8, "optB88-vdW": -0.84, "BEEF-vdW": -0.21}, {"member": "R–C≡CH → RCC* + ½ H₂", "note": "One of the face's Pt has moved by 0.8 Å under the layer, and the values include that change of the face.", "rev-vdW-DF2": -1.55, "r²SCAN+rVV10": -1.8, "optB88-vdW": -1.5, "BEEF-vdW": -0.96}, {"member": "R–NH₂ → RNH₂*", "rev-vdW-DF2": -1.29, "r²SCAN+rVV10": -1.42, "optB88-vdW": -1.39, "BEEF-vdW": -0.82}, {"member": "R–OH → RO* + ½ H₂", "rev-vdW-DF2": 0.12, "r²SCAN+rVV10": 0.04, "optB88-vdW": -0.04, "BEEF-vdW": 0.57}, {"member": "R–PO(OH)₂ → RPO₃* + H₂", "rev-vdW-DF2": -0.12, "r²SCAN+rVV10": -0.33, "optB88-vdW": -0.29, "BEEF-vdW": 0.47}, {"member": "R–PO(OH)₂ → RPO₃H* + ½ H₂", "rev-vdW-DF2": -1.07, "r²SCAN+rVV10": -1.27, "optB88-vdW": -1.28, "BEEF-vdW": -0.5}, {"member": "R–SH → RS* + ½ H₂", "rev-vdW-DF2": -1.79, "r²SCAN+rVV10": -1.94, "optB88-vdW": -1.82, "BEEF-vdW": -1.25}, {"member": "R–SO₃H → RSO₃* + ½ H₂", "note": "One of the face's Pt has moved by 1.0 Å under the layer, and the values include that change of the face.", "rev-vdW-DF2": -0.78, "r²SCAN+rVV10": -1.04, "optB88-vdW": -1.05, "BEEF-vdW": -0.27}], "agreement": {"margin": 0.1, "all methods": {"on_each_member's_sign": {"agree": 6, "disagree": 1, "too_close_to_tell": 1}, "on_each_pair's_order": {"agree": 26, "disagree": 0, "too_close_to_tell": 2}}, "r²SCAN+rVV10 against rev-vdW-DF2": {"on_each_member's_sign": {"agree": 7, "disagree": 0, "too_close_to_tell": 1}, "on_each_pair's_order": {"agree": 28, "disagree": 0}, "mean_difference": -0.18, "mean_absolute_difference_as_percent_of_the_mean_size": 19.6, "mean_absolute_difference_in_changes_between_members_as_percent_of_their_mean_size": 9.1}, "optB88-vdW against rev-vdW-DF2": {"on_each_member's_sign": {"agree": 7, "disagree": 0, "too_close_to_tell": 1}, "on_each_pair's_order": {"agree": 28, "disagree": 0}, "mean_difference": -0.136, "mean_absolute_difference_as_percent_of_the_mean_size": 16.2, "mean_absolute_difference_in_changes_between_members_as_percent_of_their_mean_size": 15.2}, "BEEF-vdW against rev-vdW-DF2": {"on_each_member's_sign": {"agree": 7, "disagree": 1}, "on_each_pair's_order": {"agree": 26, "disagree": 0, "too_close_to_tell": 2}, "mean_difference": 0.519, "mean_absolute_difference_as_percent_of_the_mean_size": 56.4, "mean_absolute_difference_in_changes_between_members_as_percent_of_their_mean_size": 9.4}}}, {"quantity": "the change of work function, in eV", "methods_and_checks": ["Plane-wave PAW DFT in VASP 6.6.1, at 0 K with no vibrations. rev-vdW-DF2 relaxed the structures, and r²SCAN+rVV10, optB88-vdW and BEEF-vdW are single points on those. These calculations missed our marks against measured monolayers, as their changes of work function are off by 69 to 87%, mostly too negative, and their energies are unchecked. A second, harder search of 55 random layers found a packing over 0.1 eV lower for 3 of them, by up to 0.3 eV (16%). It moved their changes of work function, which depend strongly on the packing, by about 0.14 eV (12%) on average, and by up to 1.6 eV."], "members": [{"member": "R–COOH → RCOO* + ½ H₂", "rev-vdW-DF2": -1.93, "r²SCAN+rVV10": -1.92, "optB88-vdW": -1.88, "BEEF-vdW": -1.76}, {"member": "R–C≡CH → RCC* + ½ H₂", "note": "One of the face's Pt has moved by 0.8 Å under the layer, and the values include that change of the face.", "rev-vdW-DF2": -2.21, "r²SCAN+rVV10": -2.22, "optB88-vdW": -2.16, "BEEF-vdW": -2.05}, {"member": "R–NH₂ → RNH₂*", "rev-vdW-DF2": -3.43, "r²SCAN+rVV10": -3.48, "optB88-vdW": -3.41, "BEEF-vdW": -3.33}, {"member": "R–OH → RO* + ½ H₂", "rev-vdW-DF2": -1.08, "r²SCAN+rVV10": -0.97, "optB88-vdW": -1.01, "BEEF-vdW": -0.87}, {"member": "R–PO(OH)₂ → RPO₃* + H₂", "rev-vdW-DF2": -1.61, "r²SCAN+rVV10": -1.49, "optB88-vdW": -1.53, "BEEF-vdW": -1.37}, {"member": "R–PO(OH)₂ → RPO₃H* + ½ H₂", "rev-vdW-DF2": -2.09, "r²SCAN+rVV10": -2.05, "optB88-vdW": -2.03, "BEEF-vdW": -1.9}, {"member": "R–SH → RS* + ½ H₂", "rev-vdW-DF2": -2.24, "r²SCAN+rVV10": -2.22, "optB88-vdW": -2.2, "BEEF-vdW": -2.07}, {"member": "R–SO₃H → RSO₃* + ½ H₂", "note": "One of the face's Pt has moved by 1.0 Å under the layer, and the values include that change of the face.", "rev-vdW-DF2": -1.38, "r²SCAN+rVV10": -1.31, "optB88-vdW": -1.31, "BEEF-vdW": -1.17}], "agreement": {"margin": 0.3, "all methods": {"on_each_member's_sign": {"agree": 8, "disagree": 0}, "on_each_pair's_order": {"agree": 20, "disagree": 0, "too_close_to_tell": 8}}, "r²SCAN+rVV10 against rev-vdW-DF2": {"on_each_member's_sign": {"agree": 8, "disagree": 0}, "on_each_pair's_order": {"agree": 20, "disagree": 0, "too_close_to_tell": 8}, "mean_difference": 0.0388, "mean_absolute_difference_as_percent_of_the_mean_size": 2.7, "mean_absolute_difference_in_changes_between_members_as_percent_of_their_mean_size": 8.8}, "optB88-vdW against rev-vdW-DF2": {"on_each_member's_sign": {"agree": 8, "disagree": 0}, "on_each_pair's_order": {"agree": 21, "disagree": 0, "too_close_to_tell": 7}, "mean_difference": 0.055, "mean_absolute_difference_as_percent_of_the_mean_size": 2.8, "mean_absolute_difference_in_changes_between_members_as_percent_of_their_mean_size": 2.8}, "BEEF-vdW against rev-vdW-DF2": {"on_each_member's_sign": {"agree": 8, "disagree": 0}, "on_each_pair's_order": {"agree": 21, "disagree": 0, "too_close_to_tell": 7}, "mean_difference": 0.181, "mean_absolute_difference_as_percent_of_the_mean_size": 9.1, "mean_absolute_difference_in_changes_between_members_as_percent_of_their_mean_size": 6.0}}}]}